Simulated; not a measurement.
{"material": "amorphous Ge₃₉Se₃₀.₅Te₃₀.₅", "family": "chalcogenide glasses", "design": {"Ge": 39, "As": 0, "Sb": 0, "Si": 0, "Ga": 0, "chalcogens": {"Te": 50, "Se": 50}}, "nominal_atomic_percent": {"Ge": 39, "Se": 30.5, "Te": 30.5}, "method": "One small cell of this glass, which a learned potential quenched from the melt. r²SCAN-D3 in the DFT code relaxed the atoms without spin, in a cell whose volume the potential had set, and HSE06 was run on the result. A gap lies between a cell's highest filled and lowest empty levels at Γ. The gap without tail states leaves about four orbitals per hundred atoms out of each band. The formation energy is from the elements' crystals, with no correction. The quench is many orders of magnitude faster than any real melt's, and the glass has no hydrogen or pores, so a deposited film may be denser or lighter. This composition may crystallise or unmix when it is really melted. In tests r²SCAN-D3 lowered the potential's resting cells by 20 to 75 meV/atom, so the potential's structures are approximate.", "check_against_measurements": "None of these values has been checked against measurements.", "atoms_in_the_cell": {"Ge": 32, "Se": 25, "Te": 25}, "shows_crystalline_order": false, "formation_energy_ev_per_atom": -0.06, "r2scan_gap_ev": 0.717, "r2scan_gap_without_tail_states_ev": 1.189, "hse06_gap_ev": 1.027, "hse06_gap_without_tail_states_ev": 1.55, "relaxation": {"converged": true, "steps": 10, "energy_change_ev": -2.394, "largest_force_left_ev_per_angstrom": 0.057}, "structure_from_the_learned_potential": {"cubic_cell_side_angstrom": 13.71, "positions_angstrom": {"Ge": [[7.017, 13.116, 2.184], [6.123, 4.235, 12.617], [12.041, 5.151, 6.333], [13.296, 5.608, 9.903], [5.232, 12.505, 5.384], [0.175, 2.774, 0.452], [2.397, 11.526, 6.038], [3.342, 4.931, 2.287], [2.208, 9.835, 9.108], [0.13, 8.413, 12.822], [10.344, 4.065, 7.817], [3.976, 6.337, 8.691], [0.996, 10.704, 12.326], [1.952, 9.154, 2.697], [0.825, 6.356, 0.287], [11.273, 2.473, 3.136], [12.233, 9.351, 5.356], [12.843, 12.774, 6.436], [7.822, 3.194, 1.561], [8.116, 8.33, 13.218], [11.207, 11.7, 12.121], [10.199, 7.198, 10.865], [4.523, 2.419, 10.457], [11.616, 1.197, 6.116], [7.473, 6.563, 7.903], [6.835, 5.56, 4.467], [3.855, 7.013, 6.185], [8.609, 0.318, 12.775], [5.738, 9.531, 1.34], [1.477, 4.373, 11.057], [12.073, 11.33, 0.817], [6.1, 0.649, 8.541]], "Se": [[3.228, 12.616, 4.091], [6.759, 2.643, 9.676], [0.116, 6.068, 7.605], [12.089, 1.345, 1.194], [10.537, 0.183, 11.434], [4.572, 2.308, 12.797], [9.159, 13.068, 1.161], [12.689, 7.84, 10.736], [9.935, 0.996, 4.445], [8.451, 2.744, 12.989], [6.384, 1.654, 2.692], [10.567, 1.704, 8.144], [9.03, 6.203, 12.86], [6.261, 4.983, 1.271], [3.888, 0.4, 9.415], [4.466, 11.033, 7.126], [6.105, 6.602, 9.829], [13.401, 12.548, 4.101], [1.216, 12.955, 7.551], [4.352, 8.598, 3.046], [3.076, 3.996, 9.196], [12.742, 4.838, 13.666], [2.446, 7.584, 10.04], [13.154, 11.54, 10.716], [5.74, 8.354, 12.961]], "Te": [[3.012, 5.578, 12.882], [10.947, 4.445, 10.362], [7.38, 11.603, 4.304], [5.034, 12.05, 0.835], [11.29, 11.197, 3.545], [0.875, 1.936, 11.787], [13.19, 3.124, 4.968], [7.698, 12.448, 9.1], [2.101, 2.535, 2.182], [4.303, 4.634, 5.01], [11.06, 7.055, 4.775], [6.667, 12.644, 11.695], [5.921, 1.191, 6.04], [9.797, 7.637, 8.214], [8.295, 9.144, 1.964], [9.765, 4.528, 2.677], [0.915, 12.006, 0.839], [7.837, 4.232, 6.765], [9.291, 9.872, 11.384], [1.086, 6.496, 2.902], [6.419, 7.931, 5.911], [11.861, 8.708, 0.751], [1.241, 9.205, 5.467], [3.334, 10.869, 11.29], [11.542, 10.745, 7.452]]}}, "structure_relaxed_by_dft": {"cubic_cell_side_angstrom": 13.71, "positions_angstrom": {"Ge": [[6.987, 13.116, 2.206], [6.543, 4.019, 12.432], [11.702, 5.089, 6.645], [13.504, 5.577, 9.98], [5.089, 12.429, 5.33], [0.244, 2.918, 0.516], [2.127, 11.699, 6.053], [3.473, 5.046, 2.267], [2.337, 10.023, 9.171], [0.031, 8.5, 13.003], [9.873, 4.231, 8.191], [3.996, 6.276, 8.51], [1.068, 10.723, 12.424], [1.981, 9.334, 2.839], [0.992, 6.492, 0.316], [11.293, 2.719, 3.215], [12.043, 9.272, 5.95], [12.582, 12.977, 6.472], [8.112, 2.936, 1.583], [8.351, 8.441, 13.212], [11.456, 11.522, 12.123], [10.475, 6.917, 10.853], [4.649, 2.238, 10.463], [11.248, 1.299, 6.183], [7.35, 6.557, 7.675], [6.855, 5.949, 4.22], [3.751, 6.909, 5.988], [8.643, 0.114, 12.622], [5.813, 9.572, 1.206], [1.67, 4.383, 11.13], [11.908, 11.48, 0.946], [5.995, 0.495, 8.353]], "Se": [[3.094, 12.393, 3.981], [6.779, 2.458, 9.488], [0.014, 5.995, 7.643], [12.111, 1.58, 1.284], [10.67, 13.67, 11.404], [4.728, 2.307, 12.766], [9.116, 13.003, 1.118], [12.833, 7.805, 10.764], [9.866, 1.127, 4.26], [8.641, 2.511, 12.803], [6.16, 1.601, 2.357], [10.122, 1.75, 8.145], [9.247, 6.257, 12.772], [6.691, 4.863, 1.068], [3.846, 0.302, 9.43], [4.134, 11.212, 7.292], [6.106, 6.466, 9.673], [13.085, 12.494, 4.191], [1.043, 13.385, 7.341], [4.346, 8.416, 2.661], [3.127, 3.926, 9.24], [12.879, 5.008, 0.036], [2.544, 7.638, 9.831], [13.381, 11.347, 10.601], [6.015, 8.483, 12.787]], "Te": [[3.143, 5.478, 13.023], [11.309, 4.273, 10.537], [7.32, 11.529, 4.317], [5.089, 12.067, 0.793], [11.136, 10.904, 3.912], [0.839, 2.009, 11.806], [13.011, 3.084, 5.258], [7.551, 12.218, 8.935], [2.011, 2.742, 2.374], [4.52, 4.585, 4.802], [11.114, 6.732, 4.661], [6.687, 12.426, 11.57], [5.658, 1.177, 5.902], [9.744, 7.414, 8.309], [8.301, 9.204, 1.993], [9.86, 4.85, 2.883], [0.801, 12.176, 0.791], [7.673, 4.349, 6.353], [9.601, 9.741, 11.249], [1.241, 6.624, 2.927], [6.193, 8.146, 5.947], [11.943, 8.801, 1.085], [1.086, 9.329, 5.726], [3.434, 10.75, 11.513], [11.286, 11.15, 7.747]]}}, "run_times": ["a learned potential's quench at 0.5 K/ps in LAMMPS, 4 melts to a run, 4 runs (400 atoms): 5,595 to 7,848 s each on 4 vCPUs (AMD EPYC).", "a learned potential's quench of 6 small cells in LAMMPS (79 atoms): 250 s on 4 vCPUs (AMD EPYC).", "r²SCAN-D3 relaxation, 6 runs (78 to 82 atoms): 123 to 411 s each on 16 vCPUs (AMD EPYC, Intel Xeon).", "r²SCAN-D3 single point, 6 runs (78 to 82 atoms): 11 to 21 s each on 16 vCPUs (AMD EPYC).", "HSE06 single point, 6 runs (78 to 82 atoms): 40 to 85 s each on 16 vCPUs (AMD EPYC, Intel Xeon)."]}